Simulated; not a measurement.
{"material": "I4₁/amd HfSiO₄(100) on C2/c Y₂SiO₅(10-1)", "family": "junctions of semiconductors and insulators", "design": {"substrate": "Y2SiO5", "film": "HfSiO4", "fit": 1}, "method": "One abrupt interface between two stoichiometric slabs in vacuum, at 0 K, with the film strained to the substrate. Indices are on the axes of each space group's standard setting. Each crystal was relaxed beforehand in r²SCAN+rVV10 in VASP. The learned potential PET-MAD ranked its faces and endings, and with D3 chose the arrangement, and but for magnetic metals and some other magnets set the film's thinning and inner displacements and each slab's far face, which DFT holds as they are. r²SCAN+rVV10 in our DFT code (PAW, 480 eV, dipole correction) relaxed up to 6 Å on each side of the interface, and the same atoms of each slab alone, for up to three pairs of endings. The values are those of the pair with the highest work of separation less the cost of its two cuts, which is the potential's less what the bare slabs gain in DFT. Band edges are those of the unstrained bulk crystals in HSE06, plus any spin–orbit shift from r²SCAN in VASP, lined up by the atoms' potentials in each slab's middle, and followed to the interface along any field there.", "check_against_measurements": {"summary": "The valence offsets were compared with published measurements on 103 pairs, whatever face was measured, and the conduction offsets on 40, many of them derived from measured gaps. They were 0.91 and 0.93 eV off (root mean square). Half of the valence offsets were within 0.38 eV, but 19 missed by over 1 eV, and the worst by 3.9 eV. Sorted afterwards, those with a face that is said to be made neutral by a partly filled plane, or with a warning of a field, did no better than predicting no change, and those with a gap of over 6 eV were about 1.2 eV off. The work and the dipole are unchecked. About a fifth of the library was added after this comparison: most of its magnets, ordered alloys and semimetals, every crystal of over 24 atoms, and those with Pr, Nd or a noble gas.", "properties": {"valence offset": {"bar": "missed, with a mean error in a change of 0.92 eV, against a bar of 0.35 and 1.76 for predicting no change", "least_change_taken_as_resolved": "0.95 eV"}, "conduction offset": {"bar": "missed, with a mean error in a change of 0.70 eV, against a bar of 0.35 and 1.42 for predicting no change", "least_change_taken_as_resolved": "0.95 eV"}}}, "known_limit": "Our DFT code often warns that a k-mesh, which is shifted off Γ, lacks the crystal's symmetry. For 107 bulk crystals with that warning, the HSE06 gaps were within 0.1 eV of VASP's. Its effect on the slabs is untested.", "warnings": ["Only those faces of Y₂SiO₅ that have small cells were tried, so it may have one of lower energy.", "Nothing tests how far the two crystals would react in time, or whether this interface could be grown. Other faces, endings or oxygen contents can give very different values."], "substrate": {"formula": "Y2SiO5", "space_group": "C2/c", "lattice_lengths_A": [14.412, 6.704, 10.377], "face": "(10-1)", "cells_in_the_ending": 1, "outer_planes_before_relaxing": "O₂, Y₂O₂ at 0.4 Å, Si₂O₂ at 1.2 Å, Y₂O₂ at 1.8 Å", "on_the_relaxed_bare_face": "each element's outermost atom lies at a depth of 0.0 Å for O, 0.6 Å for Y and 1.1 Å for Si", "hse06_gap_eV": 6.56, "r2scan_rvv10_gap_without_spin_orbit_coupling_eV": 5.42, "spin_orbit_coupling_included": true, "bare_ionisation_energy_eV": 7.17, "bare_electron_affinity_eV": 0.61}, "film": {"formula": "HfSiO4", "space_group": "I4_1/amd", "lattice_lengths_A": [6.557, 6.557, 5.963], "face": "(100)", "cells_in_the_ending": 1, "outer_planes_before_relaxing": "O₂, Hf₂Si₂O₄ at 1.2 Å, O₂ at 2.4 Å", "on_the_relaxed_bare_face": "each element's outermost atom lies at a depth of 0.0 Å for O, 1.0 Å for Si and 1.2 Å for Hf", "note": "The lattice lengths are the unstrained crystal's, and the bare levels the strained film's.", "hse06_gap_eV": 7.29, "r2scan_rvv10_gap_without_spin_orbit_coupling_eV": 6.06, "spin_orbit_coupling_included": true, "bare_ionisation_energy_eV": 9.0, "bare_electron_affinity_eV": 1.71}, "fit": "2 cells of HfSiO₄(100) on 1 of Y₂SiO₅(10-1), with [010] along [010], in 83.7 Å² and 272 atoms; the film is strained by +4.7% and +2.2% in the plane and −1.8% along its normal", "values": {"valence_offset_eV": -0.22, "conduction_offset_eV": 0.51, "work_of_separation_J_per_m2": 1.81, "shortest_distance_across_A": 2.12, "interface_dipole_eV": 1.61, "alignment": "straddling (type I), with the lower conduction edge in Y₂SiO₅ and the higher valence edge in Y₂SiO₅"}, "standard_errors": {}, "definitions": {"valence_offset_eV": "The film's valence edge less the substrate's.", "conduction_offset_eV": "The film's conduction edge less the substrate's.", "work_of_separation_J_per_m2": "The energy to part the interface into two relaxed slabs, with the film still strained.", "shortest_distance_across_A": "The shortest distance between an atom of the substrate and one of the film.", "interface_dipole_eV": "How far joining raises the film's levels against the substrate's, from where a common vacuum level puts them."}, "search": ["the learned potential PET-MAD, with D3's dispersion, relaxed 32 placings of 2 pairs of endings, and has a work of separation of 1.81 J/m² for this one", "Y₂SiO₅ ends, before relaxing and in one cell of its face, in O₂, Y₂O₂ at 0.4 Å, Si₂O₂ at 1.2 Å, Y₂O₂ at 1.8 Å", "HfSiO₄ ends, before relaxing and in one cell of its face, in O₂, Hf₂Si₂O₄ at 1.2 Å, O₂ at 2.4 Å"], "other_endings": ["in the same DFT with Y₂SiO₅ ending in O₄, Y₂ at 0.4 Å, Si₂O₂ at 1.0 Å, Y₂O₂ at 1.7 Å, which ranks 0.54 J/m² behind: valence offset −0.94 eV, conduction offset −0.21 eV, dipole −0.13 eV and work of separation 1.14 J/m², with a bare ionisation energy of 8.19 eV for Y₂SiO₅ and Hf–O nearest across (its joined cell's furthest atom, of O, moved 1.33 Å; less sure, for a rearranged joined cell)"], "bonding": "shortest distance across 2.12 Å (Hf–O, the film's atom first); contacts within 1.17 times their covalent radii and 0.7 Å of both atoms' shortest: Hf–O 4.8 per nm² at 2.12–2.15 Å, O–Y 4.8 per nm² at 2.22–2.69 Å", "structure": {"cell_A": [[6.704, 0.0, 0.0], [0.0, 12.488, 0.0], [0.0, 0.0, 53.76]], "symbols": "O O O O Y Y Si Si O O Y Y O O O O O O O O Y Y O O Si Si Y Y O O O O O O O O Y Y Si Si O O Y Y O O O O O O O O Y Y O O Si Si Y Y O O O O O O O O Y Y Si Si O O Y Y O O O O O O O O Y Y O O Si Si Y Y O O O O O O O O Y Y Si Si O O Y Y O O O O O O O O Y Y O O Si Si Y Y O O O O O O Hf Hf Si Si O O O O O O O O Hf Hf Si Si O O O O O O O O Hf Hf Si Si O O O O O O O O Hf Hf Si Si O O O O O O O O Hf Hf Si Si O O O O O O O O Hf Hf Si Si O O O O O O O O Hf Hf Si Si O O O O O O O O Hf Hf Si Si O O O O O O O O Hf Hf Si Si O O O O O O O O Hf Hf Si Si O O O O O O O O Hf Hf Si Si O O O O O O O O Hf Hf Si Si O O O O O O", "substrate_atoms": 128, "positions_from_the_learned_potential_A": [[6.11, 12.44, 7.33], [3.95, 6.2, 7.33], [1.37, 5.32, 7.77], [1.98, 11.56, 7.77], [4.15, 11.78, 7.91], [5.9, 5.54, 7.92], [2.78, 5.9, 8.4], [0.57, 12.14, 8.4], [6.0, 3.56, 8.52], [4.06, 9.8, 8.52], [1.89, 9.42, 9.03], [1.46, 3.18, 9.03], [3.22, 4.62, 9.34], [0.14, 10.86, 9.34], [2.46, 7.21, 9.34], [0.9, 0.96, 9.34], [4.38, 12.09, 10.05], [5.68, 5.85, 10.06], [3.31, 2.07, 10.17], [0.04, 8.31, 10.17], [5.1, 9.9, 10.45], [4.96, 3.65, 10.45], [0.61, 3.32, 10.96], [2.74, 9.56, 10.96], [3.93, 0.82, 11.0], [6.12, 7.07, 11.01], [2.55, 7.39, 11.63], [0.8, 1.15, 11.63], [5.23, 1.47, 11.76], [4.82, 7.71, 11.76], [0.48, 6.57, 12.13], [2.87, 0.33, 12.12], [2.92, 5.27, 12.36], [0.43, 11.52, 12.36], [4.77, 10.41, 12.77], [5.29, 4.16, 12.77], [0.85, 4.43, 12.84], [2.5, 10.67, 12.84], [6.09, 11.03, 13.51], [3.96, 4.79, 13.51], [2.7, 8.52, 13.58], [0.65, 2.27, 13.58], [5.06, 1.94, 14.06], [4.99, 8.19, 14.06], [0.01, 9.72, 14.25], [3.34, 3.47, 14.25], [5.72, 12.25, 14.5], [4.33, 6.0, 14.5], [0.98, 4.72, 15.09], [2.37, 10.96, 15.09], [6.7, 7.25, 15.34], [3.36, 1.0, 15.34], [1.64, 2.53, 15.53], [1.71, 8.78, 15.53], [4.0, 8.45, 16.01], [6.06, 2.2, 16.01], [0.61, 5.93, 16.08], [2.74, 12.18, 16.08], [5.86, 0.05, 16.76], [4.2, 6.29, 16.76], [1.94, 6.56, 16.83], [1.41, 0.31, 16.83], [3.79, 11.69, 17.23], [6.27, 5.44, 17.23], [6.27, 10.4, 17.43], [3.79, 4.16, 17.43], [1.41, 3.05, 17.83], [1.94, 9.29, 17.83], [4.2, 9.55, 17.9], [5.86, 3.31, 17.9], [2.74, 3.67, 18.58], [0.61, 9.91, 18.58], [6.06, 1.16, 18.65], [4.0, 7.4, 18.65], [1.71, 7.07, 19.13], [1.64, 0.82, 19.13], [3.36, 2.36, 19.32], [6.7, 8.6, 19.32], [2.37, 4.89, 19.57], [0.98, 11.13, 19.57], [4.33, 9.84, 20.16], [5.72, 3.6, 20.16], [3.34, 12.37, 20.41], [0.01, 6.13, 20.41], [4.99, 7.66, 20.6], [5.06, 1.41, 20.6], [0.65, 1.08, 21.08], [2.7, 7.33, 21.08], [3.96, 11.06, 21.15], [6.09, 4.81, 21.15], [2.52, 5.18, 21.84], [0.83, 11.42, 21.84], [5.29, 11.65, 21.91], [4.77, 5.41, 21.91], [0.46, 4.31, 22.26], [2.89, 10.55, 22.26], [2.87, 2.93, 22.52], [0.48, 9.17, 22.52], [4.83, 8.01, 22.89], [5.22, 1.77, 22.89], [0.78, 2.21, 23.01], [2.57, 8.46, 23.01], [6.06, 8.78, 23.61], [3.99, 2.53, 23.61], [2.62, 6.37, 23.69], [0.73, 0.12, 23.69], [5.14, 12.22, 24.34], [4.92, 5.98, 24.34], [6.61, 7.79, 24.8], [3.45, 1.55, 24.8], [5.54, 10.06, 24.4], [4.53, 3.81, 24.4], [0.8, 2.52, 25.4], [2.55, 8.77, 25.4], [0.08, 5.1, 25.27], [3.27, 11.35, 25.27], [1.59, 0.29, 25.78], [1.77, 6.53, 25.78], [3.69, 5.6, 26.05], [6.37, 11.86, 26.05], [0.24, 3.81, 26.23], [3.12, 10.06, 26.23], [6.51, 9.78, 26.43], [3.55, 3.53, 26.43], [1.52, 4.3, 27.19], [1.84, 10.55, 27.18], [4.44, 9.82, 27.15], [5.62, 3.58, 27.15], [5.03, 9.81, 46.43], [1.68, 10.73, 46.43], [1.68, 6.19, 45.24], [5.03, 8.1, 45.24], [5.03, 4.82, 45.4], [1.68, 9.48, 45.4], [3.82, 5.96, 45.41], [2.89, 8.34, 45.4], [6.25, 5.95, 45.41], [0.46, 8.35, 45.41], [1.68, 10.55, 44.07], [5.03, 10.0, 44.07], [1.67, 6.77, 43.25], [5.03, 7.52, 43.26], [5.03, 9.49, 42.06], [1.68, 4.81, 42.06], [1.68, 7.94, 42.07], [5.03, 6.36, 42.07], [0.45, 9.03, 42.06], [6.26, 5.26, 42.06], [2.91, 9.02, 42.06], [3.79, 5.28, 42.06], [5.05, 7.48, 40.86], [1.66, 6.82, 40.86], [5.0, 9.94, 40.04], [1.7, 10.6, 40.04], [1.68, 6.34, 38.84], [5.03, 7.95, 38.84], [5.04, 4.83, 38.84], [1.67, 9.47, 38.84], [3.81, 5.93, 38.84], [2.9, 8.37, 38.84], [6.28, 5.91, 38.84], [0.43, 8.39, 38.84], [1.7, 10.6, 37.64], [5.01, 9.94, 37.64], [1.65, 6.82, 36.82], [5.06, 7.48, 36.82], [5.04, 9.47, 35.62], [1.67, 4.83, 35.62], [1.68, 7.95, 35.62], [5.03, 6.34, 35.62], [0.46, 9.05, 35.62], [6.25, 5.25, 35.62], [2.93, 9.03, 35.62], [3.78, 5.27, 35.62], [5.05, 7.48, 34.43], [1.66, 6.82, 34.42], [5.0, 9.94, 33.6], [1.7, 10.6, 33.6], [1.68, 6.35, 32.41], [5.02, 7.94, 32.41], [5.02, 4.82, 32.39], [1.67, 9.47, 32.4], [3.79, 5.91, 32.4], [2.89, 8.37, 32.39], [6.26, 5.9, 32.4], [0.43, 8.4, 32.39], [1.64, 10.63, 31.21], [5.02, 9.91, 31.2], [1.56, 6.86, 30.37], [4.95, 7.44, 30.4], [4.82, 9.29, 29.22], [1.65, 4.95, 29.2], [1.53, 7.99, 29.16], [5.01, 6.34, 29.11], [0.32, 9.11, 28.99], [6.24, 5.25, 29.21], [2.77, 9.05, 29.3], [3.72, 5.32, 29.05], [5.08, 7.53, 28.02], [1.56, 6.93, 27.95], [5.03, 3.57, 46.43], [1.68, 4.48, 46.43], [1.68, 12.44, 45.24], [5.03, 1.85, 45.24], [5.03, 11.06, 45.4], [1.68, 3.23, 45.4], [3.82, 12.2, 45.41], [2.89, 2.1, 45.4], [6.25, 12.2, 45.41], [0.46, 2.1, 45.41], [1.68, 4.3, 44.07], [5.03, 3.75, 44.07], [1.67, 0.53, 43.25], [5.03, 1.28, 43.26], [5.03, 3.24, 42.06], [1.68, 11.05, 42.06], [1.68, 1.7, 42.07], [5.03, 0.11, 42.07], [0.45, 2.79, 42.06], [6.26, 11.51, 42.06], [2.91, 2.78, 42.06], [3.79, 11.52, 42.06], [5.05, 1.23, 40.86], [1.66, 0.58, 40.86], [5.0, 3.7, 40.04], [1.7, 4.35, 40.04], [1.68, 0.1, 38.84], [5.03, 1.71, 38.84], [5.04, 11.08, 38.84], [1.67, 3.22, 38.84], [3.81, 12.17, 38.84], [2.9, 2.13, 38.84], [6.28, 12.15, 38.84], [0.43, 2.14, 38.84], [1.7, 4.36, 37.64], [5.01, 3.7, 37.64], [1.65, 0.58, 36.82], [5.06, 1.23, 36.82], [5.04, 3.22, 35.62], [1.67, 11.07, 35.62], [1.68, 1.71, 35.62], [5.03, 0.1, 35.62], [0.46, 2.8, 35.62], [6.25, 11.49, 35.62], [2.93, 2.79, 35.62], [3.78, 11.51, 35.62], [5.05, 1.23, 34.43], [1.66, 0.58, 34.42], [5.0, 3.7, 33.6], [1.7, 4.35, 33.6], [1.68, 0.11, 32.41], [5.04, 1.7, 32.41], [5.03, 11.07, 32.39], [1.7, 3.23, 32.4], [3.8, 12.16, 32.4], [2.92, 2.14, 32.39], [6.28, 12.14, 32.4], [0.46, 2.14, 32.39], [1.72, 4.38, 31.21], [5.03, 3.67, 31.21], [1.79, 0.61, 30.36], [5.12, 1.19, 30.4], [5.24, 3.05, 29.22], [1.7, 11.19, 29.2], [1.83, 1.75, 29.16], [5.06, 0.1, 29.11], [0.59, 2.81, 29.3], [6.33, 11.55, 29.05], [3.04, 2.86, 29.0], [3.82, 11.5, 29.21], [4.98, 1.29, 28.02], [1.8, 0.69, 27.95]], "relaxed_positions_A": [[6.11, 12.44, 7.33], [3.95, 6.2, 7.33], [1.37, 5.32, 7.77], [1.98, 11.56, 7.77], [4.15, 11.78, 7.91], [5.9, 5.54, 7.92], [2.78, 5.9, 8.4], [0.57, 12.14, 8.4], [6.0, 3.56, 8.52], [4.06, 9.8, 8.52], [1.89, 9.42, 9.03], [1.46, 3.18, 9.03], [3.22, 4.62, 9.34], [0.14, 10.86, 9.34], [2.46, 7.21, 9.34], [0.9, 0.96, 9.34], [4.38, 12.09, 10.05], [5.68, 5.85, 10.06], [3.31, 2.07, 10.17], [0.04, 8.31, 10.17], [5.1, 9.9, 10.45], [4.96, 3.65, 10.45], [0.61, 3.32, 10.96], [2.74, 9.56, 10.96], [3.93, 0.82, 11.0], [6.12, 7.07, 11.01], [2.55, 7.39, 11.63], [0.8, 1.15, 11.63], [5.23, 1.47, 11.76], [4.82, 7.71, 11.76], [0.48, 6.57, 12.13], [2.87, 0.33, 12.12], [2.92, 5.27, 12.36], [0.43, 11.52, 12.36], [4.77, 10.41, 12.77], [5.29, 4.16, 12.77], [0.85, 4.43, 12.84], [2.5, 10.67, 12.84], [6.09, 11.03, 13.51], [3.96, 4.79, 13.51], [2.7, 8.52, 13.58], [0.65, 2.27, 13.58], [5.06, 1.94, 14.06], [4.99, 8.19, 14.06], [0.01, 9.72, 14.25], [3.34, 3.47, 14.25], [5.72, 12.25, 14.5], [4.33, 6.0, 14.5], [0.98, 4.72, 15.09], [2.37, 10.96, 15.09], [6.7, 7.25, 15.34], [3.36, 1.0, 15.34], [1.64, 2.53, 15.53], [1.71, 8.78, 15.53], [4.0, 8.45, 16.01], [6.06, 2.2, 16.01], [0.61, 5.93, 16.08], [2.74, 12.18, 16.08], [5.86, 0.05, 16.76], [4.2, 6.29, 16.76], [1.94, 6.56, 16.83], [1.41, 0.31, 16.83], [3.79, 11.69, 17.23], [6.27, 5.44, 17.23], [6.27, 10.4, 17.43], [3.79, 4.16, 17.43], [1.41, 3.05, 17.83], [1.94, 9.29, 17.83], [4.2, 9.55, 17.9], [5.86, 3.31, 17.9], [2.74, 3.67, 18.58], [0.61, 9.91, 18.58], [6.06, 1.16, 18.65], [4.0, 7.4, 18.65], [1.71, 7.07, 19.13], [1.64, 0.82, 19.13], [3.36, 2.36, 19.32], [6.7, 8.6, 19.32], [2.37, 4.89, 19.57], [0.98, 11.13, 19.57], [4.33, 9.84, 20.16], [5.72, 3.6, 20.16], [3.34, 12.37, 20.41], [0.01, 6.13, 20.41], [4.99, 7.66, 20.6], [5.06, 1.41, 20.6], [0.65, 1.08, 21.08], [2.7, 7.33, 21.08], [3.96, 11.06, 21.15], [6.09, 4.81, 21.15], [2.52, 5.18, 21.83], [0.83, 11.43, 21.83], [5.29, 11.65, 21.92], [4.77, 5.41, 21.92], [0.47, 4.3, 22.26], [2.89, 10.55, 22.26], [2.88, 2.94, 22.5], [0.47, 9.18, 22.5], [4.82, 8.0, 22.9], [5.23, 1.76, 22.9], [0.8, 2.21, 22.99], [2.55, 8.45, 22.99], [6.06, 8.78, 23.6], [4.0, 2.54, 23.6], [2.63, 6.36, 23.69], [0.73, 0.12, 23.69], [5.14, 12.22, 24.33], [4.91, 5.98, 24.33], [6.63, 7.81, 24.79], [3.43, 1.56, 24.79], [5.53, 10.06, 24.4], [4.53, 3.81, 24.4], [0.79, 2.53, 25.39], [2.56, 8.78, 25.39], [0.07, 5.12, 25.28], [3.28, 11.36, 25.28], [1.58, 0.29, 25.77], [1.77, 6.54, 25.77], [3.68, 5.59, 26.05], [6.38, 11.84, 26.05], [0.23, 3.82, 26.23], [3.13, 10.06, 26.23], [6.52, 9.76, 26.41], [3.53, 3.51, 26.41], [1.51, 4.29, 27.19], [1.85, 10.54, 27.19], [4.45, 9.84, 27.15], [5.6, 3.6, 27.15], [5.03, 9.82, 46.42], [1.68, 10.74, 46.42], [1.68, 6.2, 45.23], [5.03, 8.11, 45.23], [5.03, 4.83, 45.39], [1.68, 9.49, 45.39], [3.82, 5.97, 45.4], [2.89, 8.35, 45.39], [6.25, 5.96, 45.4], [0.46, 8.36, 45.4], [1.68, 10.56, 44.06], [5.03, 10.01, 44.06], [1.67, 6.78, 43.24], [5.03, 7.53, 43.24], [5.03, 9.5, 42.05], [1.68, 4.82, 42.05], [1.67, 7.95, 42.06], [5.03, 6.37, 42.06], [0.44, 9.04, 42.05], [6.26, 5.27, 42.05], [2.91, 9.03, 42.05], [3.79, 5.29, 42.05], [5.05, 7.49, 40.85], [1.66, 6.83, 40.85], [5.0, 9.95, 40.03], [1.7, 10.61, 40.03], [1.68, 6.35, 38.83], [5.02, 7.96, 38.83], [5.04, 4.84, 38.83], [1.67, 9.48, 38.83], [3.81, 5.94, 38.83], [2.9, 8.38, 38.83], [6.28, 5.92, 38.83], [0.43, 8.4, 38.83], [1.7, 10.61, 37.63], [5.01, 9.95, 37.63], [1.65, 6.83, 36.81], [5.06, 7.49, 36.81], [5.04, 9.48, 35.61], [1.67, 4.84, 35.61], [1.68, 7.96, 35.61], [5.02, 6.35, 35.61], [0.46, 9.06, 35.61], [6.25, 5.26, 35.61], [2.93, 9.04, 35.61], [3.78, 5.28, 35.61], [5.05, 7.49, 34.42], [1.66, 6.83, 34.41], [5.0, 9.95, 33.59], [1.7, 10.61, 33.59], [1.67, 6.36, 32.4], [5.02, 7.96, 32.39], [5.02, 4.83, 32.38], [1.67, 9.49, 32.39], [3.79, 5.92, 32.39], [2.89, 8.39, 32.39], [6.26, 5.91, 32.39], [0.43, 8.41, 32.39], [1.65, 10.64, 31.19], [5.02, 9.92, 31.2], [1.55, 6.87, 30.37], [4.95, 7.44, 30.39], [4.82, 9.3, 29.2], [1.65, 4.96, 29.19], [1.52, 8.01, 29.16], [5.0, 6.35, 29.1], [0.31, 9.12, 28.98], [6.23, 5.26, 29.21], [2.77, 9.05, 29.29], [3.71, 5.34, 29.06], [5.08, 7.54, 28.01], [1.54, 6.94, 27.94], [5.03, 3.58, 46.42], [1.68, 4.49, 46.42], [1.68, 12.45, 45.23], [5.03, 1.86, 45.23], [5.03, 11.07, 45.39], [1.68, 3.25, 45.39], [3.82, 12.21, 45.4], [2.89, 2.11, 45.39], [6.25, 12.21, 45.4], [0.46, 2.11, 45.4], [1.68, 4.31, 44.06], [5.03, 3.76, 44.06], [1.67, 0.54, 43.24], [5.03, 1.29, 43.24], [5.03, 3.25, 42.05], [1.68, 11.06, 42.05], [1.67, 1.71, 42.06], [5.03, 0.12, 42.06], [0.44, 2.8, 42.05], [6.26, 11.52, 42.05], [2.91, 2.79, 42.05], [3.79, 11.53, 42.05], [5.05, 1.25, 40.85], [1.66, 0.59, 40.85], [5.0, 3.71, 40.03], [1.7, 4.36, 40.03], [1.68, 0.11, 38.83], [5.02, 1.72, 38.83], [5.04, 11.09, 38.83], [1.67, 3.23, 38.83], [3.81, 12.18, 38.83], [2.9, 2.14, 38.83], [6.28, 12.16, 38.83], [0.43, 2.16, 38.83], [1.7, 4.37, 37.63], [5.01, 3.71, 37.63], [1.65, 0.59, 36.81], [5.06, 1.24, 36.81], [5.04, 3.23, 35.61], [1.67, 11.08, 35.61], [1.68, 1.72, 35.61], [5.02, 0.11, 35.61], [0.46, 2.82, 35.61], [6.25, 11.51, 35.61], [2.93, 2.8, 35.61], [3.78, 11.52, 35.61], [5.05, 1.25, 34.42], [1.66, 0.59, 34.41], [5.0, 3.71, 33.59], [1.7, 4.36, 33.59], [1.68, 0.12, 32.4], [5.04, 1.71, 32.39], [5.03, 11.08, 32.38], [1.69, 3.24, 32.39], [3.8, 12.17, 32.39], [2.92, 2.15, 32.38], [6.28, 12.15, 32.39], [0.46, 2.16, 32.39], [1.71, 4.39, 31.19], [5.03, 3.68, 31.2], [1.8, 0.63, 30.37], [5.12, 1.2, 30.39], [5.24, 3.05, 29.2], [1.71, 11.2, 29.19], [1.83, 1.76, 29.16], [5.06, 0.11, 29.1], [0.59, 2.81, 29.29], [6.35, 11.58, 29.05], [3.04, 2.88, 28.98], [3.83, 11.5, 29.21], [4.98, 1.29, 28.01], [1.81, 0.7, 27.94]], "largest_force_eV_per_A": 0.052}, "notes_on_the_results": {"warnings": ["In the slab of HfSiO₄, the elements' potentials have shifted from the bulk's by amounts that differ by 0.43 eV, and their mean places its edges."]}, "run_times": ["structure search with the learned potential PET-MAD and D3 (272 atoms): 1,196 s on 16 vCPUs (AMD EPYC).", "r²SCAN+rVV10 potentials and edges of a bulk crystal in our DFT code, 2 runs (12 to 32 atoms): 7 to 22 s each on 16 vCPUs (AMD EPYC, Intel Xeon).", "HSE06 band edges of a bulk crystal in our DFT code (32 atoms): 7 s on 60 vCPUs (AMD EPYC).", "HSE06 band edges of a bulk crystal in our DFT code (12 atoms): 29 s on 16 vCPUs (Intel Xeon).", "r²SCAN+rVV10 relaxation of a slab in our DFT code, 5 runs (128 to 272 atoms): 142 to 2,567 s each on 16 vCPUs (AMD EPYC, Intel Xeon).", "r²SCAN+rVV10 single point of a slab in our DFT code, 5 runs (128 to 272 atoms): 53 to 432 s each on 16 vCPUs (AMD EPYC, Intel Xeon)."]}